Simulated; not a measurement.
{"series": "Interstitials diffusing along the Σ17 (410)[001] symmetric tilt boundary of TiN (rock salt)", "what_changes": "the moving element", "about": "These values are gathered from the members' own records, and the series may have further members that aren't given here. A pair of members is compared in the methods that have both. The methods disagree on it if two put it in opposite orders, each by more than any stated margin, and it's otherwise too close to tell if one is within that margin. Signs are counted likewise. A percentage is null where the mean size is within the margin. Agreement between methods doesn't show that they're right.", "quantities": [{"quantity": "migration barrier in the easiest direction, in eV", "methods_and_checks": ["r²SCAN forms and saddles in the DFT code, from a learned potential's search, with the other methods as single points on those structures, scaled to their own lattices. They're at 0 K, with one defect in a small periodic cell. Each migration barrier counts from the lowest state in its own cell, so a boundary that binds the mover can have a higher one than the crystal and still carry more. A migration barrier leaves out the cost of forming the defect. No antisites were sought. Too few measurements could be compared to pass or fail our migration barriers in conducting compounds. The mean error of r²SCAN was 1.56 eV for 3 loosely measured activation energies of guests in films of TiN (205% of their size, with all of ours too high). Such measurements disagree widely, and a film may have open gaps between its grains."], "members": [{"member": "the N interstitial", "r²SCAN": 0.88, "RPBE": 1.0}, {"member": "O as an interstitial, or on a site beside an interstitial N atom", "r²SCAN": 1.13, "RPBE": 1.07}, {"member": "the Ti interstitial", "r²SCAN": 0.71, "RPBE": 0.7}, {"member": "Cu as an interstitial", "r²SCAN": 0.61, "RPBE": 0.43}], "agreement": {"margin": 0.05, "all methods": {"on_each_member's_sign": {"agree": 4, "disagree": 0}, "on_each_pair's_order": {"agree": 5, "disagree": 0, "too_close_to_tell": 1}}, "RPBE against r²SCAN": {"on_each_member's_sign": {"agree": 4, "disagree": 0}, "on_each_pair's_order": {"agree": 6, "disagree": 0}, "mean_difference": -0.0325, "mean_absolute_difference_as_percent_of_the_mean_size": 11.1, "mean_absolute_difference_in_changes_between_members_as_percent_of_their_mean_size": 54.9}}}, {"quantity": "segregation energy of the lowest state, in eV (negative where it's bound)", "methods_and_checks": [{"for": ["the N interstitial", "O as an interstitial, or on a site beside an interstitial N atom"], "about": "r²SCAN forms and saddles in the DFT code, from a learned potential's search, with the other methods as single points on those structures, scaled to their own lattices. They're at 0 K, with one defect in a small periodic cell. Each migration barrier counts from the lowest state in its own cell, so a boundary that binds the mover can have a higher one than the crystal and still carry more. A migration barrier leaves out the cost of forming the defect. No antisites were sought. Too few measurements could be compared to pass or fail our migration barriers in conducting compounds. The mean error of r²SCAN was 1.56 eV for 3 loosely measured activation energies of guests in films of TiN (205% of their size, with all of ours too high). Such measurements disagree widely, and a film may have open gaps between its grains."}, {"for": ["the Ti interstitial", "Cu as an interstitial"], "about": "r²SCAN forms and saddles in the DFT code, from a learned potential's search, with the other methods as single points on those structures, scaled to their own lattices. They're at 0 K, with one defect in a small periodic cell. Each migration barrier counts from the lowest state in its own cell, so a boundary that binds the mover can have a higher one than the crystal and still carry more. A migration barrier leaves out the cost of forming the defect. No antisites were sought. Too few measurements could be compared to pass or fail our migration barriers in conducting compounds. The mean error of r²SCAN was 1.56 eV for 3 loosely measured activation energies of guests in films of TiN (205% of their size, with all of ours too high). Such measurements disagree widely, and a film may have open gaps between its grains. The perfect crystal's energy, from which a segregation energy counts, is corrected to a cell of 432 sites, by r²SCAN's change there, in every method. "}], "members": [{"member": "the N interstitial", "r²SCAN": -4.73, "RPBE": -4.2}, {"member": "O as an interstitial, or on a site beside an interstitial N atom", "r²SCAN": -6.03, "RPBE": -5.63}, {"member": "the Ti interstitial", "r²SCAN": -8.6, "RPBE": -7.68}, {"member": "Cu as an interstitial", "r²SCAN": -7.25, "RPBE": -6.68}], "agreement": {"margin": 0.05, "all methods": {"on_each_member's_sign": {"agree": 4, "disagree": 0}, "on_each_pair's_order": {"agree": 6, "disagree": 0}}, "RPBE against r²SCAN": {"on_each_member's_sign": {"agree": 4, "disagree": 0}, "on_each_pair's_order": {"agree": 6, "disagree": 0}, "mean_difference": 0.605, "mean_absolute_difference_as_percent_of_the_mean_size": 9.1, "mean_absolute_difference_in_changes_between_members_as_percent_of_their_mean_size": 12.5}}}, {"quantity": "migration barrier in the easiest direction less the perfect crystal's, in eV"}, {"quantity": "activation energy of that mover's dilute flux in the easiest direction less the perfect crystal's, in eV (with the segregation energy counted)", "methods_and_checks": [{"for": ["the N interstitial", "O as an interstitial, or on a site beside an interstitial N atom"], "about": "r²SCAN forms and saddles in the DFT code, from a learned potential's search, with the other methods as single points on those structures, scaled to their own lattices. They're at 0 K, with one defect in a small periodic cell. Each migration barrier counts from the lowest state in its own cell, so a boundary that binds the mover can have a higher one than the crystal and still carry more. A migration barrier leaves out the cost of forming the defect. No antisites were sought. Too few measurements could be compared to pass or fail our migration barriers in conducting compounds. The mean error of r²SCAN was 1.56 eV for 3 loosely measured activation energies of guests in films of TiN (205% of their size, with all of ours too high). Such measurements disagree widely, and a film may have open gaps between its grains."}, {"for": ["the Ti interstitial", "Cu as an interstitial"], "about": "r²SCAN forms and saddles in the DFT code, from a learned potential's search, with the other methods as single points on those structures, scaled to their own lattices. They're at 0 K, with one defect in a small periodic cell. Each migration barrier counts from the lowest state in its own cell, so a boundary that binds the mover can have a higher one than the crystal and still carry more. A migration barrier leaves out the cost of forming the defect. No antisites were sought. Too few measurements could be compared to pass or fail our migration barriers in conducting compounds. The mean error of r²SCAN was 1.56 eV for 3 loosely measured activation energies of guests in films of TiN (205% of their size, with all of ours too high). Such measurements disagree widely, and a film may have open gaps between its grains. The perfect crystal's energy, from which a segregation energy counts, is corrected to a cell of 432 sites, by r²SCAN's change there, in every method. "}], "members": [{"member": "the N interstitial", "r²SCAN": -5.09, "RPBE": -4.39}, {"member": "O as an interstitial, or on a site beside an interstitial N atom", "r²SCAN": -6.2, "RPBE": -5.65}, {"member": "the Ti interstitial", "r²SCAN": -8.05, "RPBE": -7.14}, {"member": "Cu as an interstitial", "r²SCAN": -7.85, "RPBE": -7.32}], "agreement": {"margin": 0.05, "all methods": {"on_each_member's_sign": {"agree": 4, "disagree": 0}, "on_each_pair's_order": {"agree": 5, "disagree": 1}}, "RPBE against r²SCAN": {"on_each_member's_sign": {"agree": 4, "disagree": 0}, "on_each_pair's_order": {"agree": 5, "disagree": 1}, "mean_difference": 0.673, "mean_absolute_difference_as_percent_of_the_mean_size": 9.9, "mean_absolute_difference_in_changes_between_members_as_percent_of_their_mean_size": 12.3}}}]}